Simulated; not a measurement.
{"formula": "Fr4BrCl3", "space_group": "Cmmm", "property": "relaxed structure and formation energy", "method": {"name": "r²SCAN+rVV10", "program": "dft", "known_error": "On compounds with a large volume per atom in our tests, it missed measured formation enthalpies by 0.06 eV per atom and volumes by 1.7% on average."}, "notes": ["A learned potential took the relaxation's first steps, and DFT finished it. No distortion of lower symmetry was looked for, except any that an order of spins or orbitals brings, so the crystal may be unstable against one.", "The values with spin–orbit coupling rest on a further run, with no atom moved. All the others leave it out.", "The hull is built from a list of measured and predicted phases of these elements, in the same method. Most of those were relaxed by a learned potential and then loosely by DFT, which in a few left the potential's cell as it was.", "A label such as Fr1 counts that element's sites, in the structure's order.", "The formation energy is relative to bcc Fr (a calculated form, as the solid has never been made), solid Br₂ and Cl₂ molecules.", "Our list of phases has no other structure of this formula, so none was compared.", "Nearly all the compounds of Fr from which the hull is built are copies of like elements' compounds, so a missing competing phase is likelier than usual.", "Francium has no stable isotope, so this crystal is radioactive.", "The gap of a halide in r²SCAN+rVV10 is typically 25 to 35% too narrow, by our tests.", "With spin–orbit coupling a gap in r²SCAN+rVV10 is usually too narrow, so it needn't be nearer the real one than the gap without."], "structure": {"cell": {"a": 10.105, "b": 14.291, "c": 5.052}, "sites": [["Fr", "4g", 0.2413, 0, 0], ["Fr", "4j", 0, 0.2458, 0.5], ["Br", "2c", 0.5, 0, 0.5], ["Cl", "2d", 0, 0, 0.5], ["Cl", "4e", 0.25, 0.25, 0]], "relaxed_in": "r²SCAN+rVV10", "before_relaxation": {"source": "a guess, made by putting other elements into another crystal's structure, with its cell estimated from like compounds, by learned potentials and a fit to DFT's volumes", "space_group": "Cmmm", "cell": {"a": 10.237, "b": 14.454, "c": 5.099}, "sites": [["Fr", "4g", 0.2421, 0, 0], ["Fr", "4j", 0, 0.2456, 0.5], ["Br", "2c", 0.5, 0, 0.5], ["Cl", "2d", 0, 0, 0.5], ["Cl", "4e", 0.25, 0.25, 0]]}}, "values": {"formation_energy_eV_per_atom": -2.145, "energy_above_hull_meV_per_atom": 52, "band_gap_eV": 4.55, "gap_is_direct": false, "least_direct_gap_eV": 4.57, "density_g_per_cm3": 4.91, "volume_Å3_per_atom": 45.6, "magnetic_order": "none", "formation_energy_with_spin_orbit_eV_per_atom": -2.146, "band_gap_with_spin_orbit_eV": 4.36, "least_direct_gap_with_spin_orbit_eV": 4.38, "dimensions_of_bonding": 3, "is_polar": false, "nearest_neighbours_Å": {"Fr–Cl": 3.51, "Fr–Br": 3.63}, "neighbours": {"Fr1": "4 Cl (2 at 3.51 and 2 at 3.57 Å) and 2 Br at 3.64 Å [FrCl₄Br₂ octahedron]", "Fr2": "5 Cl (1 at 3.51 and 4 at 3.57 Å) and 1 Br at 3.63 Å [FrCl₅Br octahedron]", "Br": "6 Fr (2 at 3.63 and 4 at 3.64 Å)", "Cl1": "6 Fr at 3.51 Å", "Cl2": "6 Fr at 3.57 Å"}, "lowest_mixture_of_other_formulas": [{"formula": "FrCl", "space_group": "Pm-3m", "share_of_atoms": 0.75, "formation_energy_eV_per_atom": -2.266, "structure_is_by_analogy": true}, {"formula": "FrBr", "space_group": "Pm-3m", "share_of_atoms": 0.25, "formation_energy_eV_per_atom": -1.992, "structure_is_by_analogy": true}], "energy_above_that_mixture_meV_per_atom": 52}, "notes_on_the_results": {"notes": ["The relaxed crystal is itself among the listed phases, one built by analogy with a form of Cs₄BrCl₃.", "No moments survive from a start with parallel spins.", "The band gap is indirect, from the zone-boundary point k = (0, 1, 0.5) to Γ. The least direct gap lies at Γ. Here k is in the reciprocal axes of the conventional cell."]}, "run_times": {"relaxation_and_ground_state": ["The learned potential PET-MAD, first guess at the structure, which DFT may not use (8 atoms): 11 s on 4 vCPUs (Intel Xeon).", "r²SCAN+rVV10 single point, 2 runs (8 atoms): 30 s (16 k-points) and 1.9 min (32 k-points, spin-polarised) on 4 vCPUs (Intel Xeon).", "r²SCAN+rVV10 relaxation (8 atoms, 32 k-points, 6 steps): 3.7 min on 4 vCPUs (Intel Xeon).", "r²SCAN+rVV10 relaxation (8 atoms, 120 k-points, 6 steps): 72 s on 16 vCPUs (Intel Xeon).", "r²SCAN+rVV10 single point with band energies, 2 runs (8 atoms, 32 k-points): 33 s (bands at 8 k-points) and 45 s (bands at 33 k-points) on 4 vCPUs (Intel Xeon).", "r²SCAN+rVV10+SOC single point with band energies, 2 runs (8 atoms, 16 k-points): 70 s (bands at 10 k-points) and 7.2 min (with a search for the band edges over many further k-points) on 16 vCPUs (Intel Xeon).", "Together these used 3.0 vCPU-hours."]}}